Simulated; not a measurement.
{"formula": "La3AcCu2O8", "space_group": "P4mm", "property": "effective masses", "method": {"name": "r²SCAN without spin–orbit coupling or phonons, as the bare bands' conductivity masses, averaged over each edge's carriers at 300 K", "program": "The DFT code and BoltzTraP2 26.3.1", "known_error": "Our tests don't cover masses that fail their checks, or that are from a gap under 0.1 eV."}, "notes": ["Carrier masses, by BoltzTraP2 on the DFT code's bands in r²SCAN without spin–orbit coupling, whose gap is 0.09 eV. They are averaged over the carriers in all of a band edge's valleys at 300 K, with one relaxation time. The figures in these notes are only a guide, and aren't given as values.", "Values are capped at 50 mₑ. A heavier mass is only rough, and the interpolation's noise can make it far too light.", "The remaining notes are on the crystal's structure and ground state.", "r²SCAN can choose the wrong magnetic order, or give one to a crystal that really has none."], "caution": "Some of these results are doubtful; see the notes after them.", "values": {"electron_mass_mₑ": null, "hole_mass_mₑ": null}, "structure": {"cell": {"a": 4.014, "c": 12.772}, "sites": [["La", "1a", 0, 0, 0], ["La", "1a", 0, 0, 0.2922], ["La", "1b", 0.5, 0.5, 0.4919], ["Cu", "1a", 0, 0, 0.6365], ["Cu", "1b", 0.5, 0.5, 0.1464], ["Ac", "1b", 0.5, 0.5, 0.7919], ["O", "2c", 0.5, 0, 0.1468], ["O", "2c", 0.5, 0, 0.3925], ["O", "2c", 0.5, 0, 0.6383], ["O", "2c", 0.5, 0, 0.9002]], "relaxed_in": "r²SCAN", "starting_structure": "a guess, made by putting other elements into another crystal's structure, and relaxing or resizing it with learned potentials"}, "ground_state": {"method": "r²SCAN", "program": "dft", "energy_above_hull_meV_per_atom": 11, "magnetic_order": "antiferromagnetic"}, "notes_on_the_results": {"notes": ["Electrons: 0.51 mₑ in the ab plane and 71000 along c, with a harmonic mean of 0.76. Their density-of-states mass, with all bands and valleys, is 1.42 mₑ. At the edge's own wavevector, the next band of its spin lies 0.14 eV higher. Among the states within 0.1 eV of the edge, that vertical distance is no smaller.", "Holes: 0.36 mₑ in the ab plane and 2100 along c, with a harmonic mean of 0.54. Their density-of-states mass, with all bands and valleys, is 1.79 mₑ. At the edge's own wavevector, the next band of its spin lies 0.09 eV lower. Among the states within 0.1 eV of the edge, that vertical distance falls to about 0.07 eV.", "The magnetic cell is twice as large as the crystal's primitive cell. That folds the bands, so the next band can be the same one, brought from another wavevector.", "With a gap under 0.1 eV the masses are unsure, since a slight error in the levels could close it, or change a light mass greatly.", "The remaining notes are on the crystal's structure and ground state.", "Without a U, the gap in r²SCAN of a compound with moments on an open d shell can be several times too narrow."]}, "run_times": {"this_property": ["r²SCAN single point with band energies, 7 runs (28 atoms, 100 k-points, spin-polarised): from 65 s (bands at 1 k-point) to 13 min (bands at 320 k-points) on 16 vCPUs (Intel Xeon), summing to 47 min.", "BoltzTraP2, band interpolation and Boltzmann transport (28 atoms, 16 bands, 662 irreducible k-points): 15 s on 4 vCPUs (Intel Xeon).", "Together these used 13 vCPU-hours."]}}